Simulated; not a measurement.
{"title": "Ar dissolved in Cu, between its sites and at its vacancies", "series": ["Ar in elemental metals, at vacancies", "Ar in elemental metals, between the sites", "Light impurities in Cu, at vacancies", "Light impurities in Cu, between the sites"], "method": "Plane-wave PAW DFT in VASP 6.6.1, in a neutral periodic cell of the ideal crystal, of fixed size, with no spin–orbit coupling. The supercells have no spin, though PBEsol tested the guest's main structures for a moment. The learned potentials PET-MAD-S 1.6 and PET-OMat-S 1.0 proposed structures and shaped the optimiser's steps, and give none of the values. r²SCAN relaxed them with quicker settings: a coarse 2×2×2 k-mesh, a smearing of 0.2 eV, a cutoff of 400 eV, and softer PAW datasets, some with fewer semicore shells. Those also gave the guest's force constants, by central differences with the host held still. Its final energies are single points at 500 eV, with the recommended or harder datasets, on a 6×6×6 mesh in the coarse mesh's density (Harris's energy), extrapolated from a smearing of 0.1 eV to none. For those each structure was given any symmetry that it had within 0.1 Å, and stretched to those datasets' lattice, which was relaxed at 800 eV. r²SCAN+rVV10, PBEsol and RPBE gave single points at those structures on the coarse mesh, stretched to each one's own lattice (for r²SCAN+rVV10 only to first order, by the pressure), and take r²SCAN's correction for the mesh and its force constants. Each relaxed its own gases and elements.", "search": "Each potential relaxed the guest from starts all over the crystal and within 2.8 Å of each vacancy, and shook the lowest forms. r²SCAN screened the unlike low ones by single points, and relaxed the likeliest. A lower form can be missed, and the guest meets no other defect or guest. Twenty random cases were searched again, harder and from another seed but with the same potentials. They gave no lower interstitial, and one trap that was 0.04 eV lower. ", "definitions": "A solution energy is that of putting one guest atom in the crystal, in the lowest form found, and is positive where that costs energy. It's static unless it has the zero-point energies, of the guest and the gas alone. At a vacancy the guest may take the empty site or lie beside it, and the removed atom joins the host. A binding energy is that gained when an interstitial guest meets a vacancy that is already there. A solubility is the guests per host atom in equilibrium with 1 bar of each named gas, for an ideal gas and guests that don't meet. Above about −2 it only says how far the guest's activity must fall for the solution to be dilute, and any compound that the guest forms with the host would cap it. Values at a temperature count the guest's own harmonic vibrations and its equivalent places, but not the host's vibrations, expansion, melting or changes of phase, which can be worth a decade or two. A relaxation volume is the defect's swelling of the crystal at a fixed shape: the rise in the cell's pressure times its volume, over the bulk modulus for an even scaling of the perfect crystal. A free crystal's can differ much where the crystal is anisotropic or its atoms shift under pressure, and a small one even in sign. The strain energy is roughly what the even swelling would release, and hasn't been taken off.", "known_errors": "We found no sound measurement for this sort of guest and host, so these values are unchecked. In tests, a still finer mesh moved solution and binding energies by up to 0.07 eV (6%) in eight cases, harder datasets at 600 eV by up to 0.04 eV (1%) in six, and a self-consistent density moved five solution energies by up to 0.03 eV (1%). Seventeen metals' vacancies were within 3% of a second program's. The fine mesh's own correction can be 0.6 eV (20 to 60%), so the other methods, which borrow it, aren't wholly independent. The cell's size wasn't tested. Relaxation volumes come from the coarse mesh, and were up to 12% off for five interstitials, and probably about 20% for copper's vacancy, though one doubtful test gave 50%.", "doubts": ["Some of these results are doubtful; see the notes after them."], "host": {"name": "Cu", "structure": "face-centred cubic", "space_group": "Fm-3m (225)", "r²SCAN lattice constants, Å": [3.574, 3.574, 3.574], "r²SCAN bulk modulus, under a uniform stretch with no relaxation, GPa": 162, "supercell": "108 sites, about 11 Å or more from their images"}, "forms": {"as an interstitial": {"solution energy, eV": {"from Ar gas": {"static": {"r²SCAN": 9.17, "r²SCAN+rVV10": 9.37, "PBEsol": 9.16, "RPBE": 8.47}, "with zero-point energies": {"r²SCAN": 9.21, "r²SCAN+rVV10": 9.4, "PBEsol": 9.19, "RPBE": 8.5}}}, "agreement": "r²SCAN, r²SCAN+rVV10, PBEsol and RPBE put the static solution energy from Ar gas from 8.47 to 9.37 eV, a spread of 10% of r²SCAN's value.", "log₁₀ of the solubility in this form": {"under Ar": {"100 °C": {"r²SCAN": -129.5, "r²SCAN+rVV10": -132.2, "PBEsol": -129.4, "RPBE": -120.0}, "400 °C": {"r²SCAN": -74.2, "r²SCAN+rVV10": -75.7, "PBEsol": -74.1, "RPBE": -68.9}, "800 °C": {"r²SCAN": -48.5, "r²SCAN+rVV10": -49.4, "PBEsol": -48.4, "RPBE": -45.2}}}, "r²SCAN's lowest form": {"form": "The guest is on a site of Cu, 0.0 Å from its centre. Site with no atom of its own within 0.7 Å: Cu (2.5 Å from the guest). An atom of Cu (2.8 Å from the guest) lies off the sites, or shares one. An atom of Cu (2.8 Å from the guest) lies off the sites, or shares one.", "guest's nearest atoms' distances, Å": {"Cu": [2.67, 2.7, 2.7, 2.7, 2.7, 2.7, 2.7, 2.78, 2.78, 2.78, 2.78, 2.81, 2.81]}, "guest's Bader charge, e": -0.13, "guest's Bader volume, Å³": 14.8, "quanta of the guest's vibrations, meV": [20, 20, 23], "relaxation volume, Å³": 37.2, "strain energy of the fixed cell, eV": 0.56, "atoms around the guest (x y z from it, Å)": "Cu -1.89 1.89 0.00; Cu -1.91 -1.91 0.00; Cu 1.91 1.91 0.00; Cu -1.91 0.01 -1.91; Cu -1.91 0.01 1.91; Cu -0.01 1.91 -1.91; Cu -0.01 1.91 1.91; Cu -0.24 -1.90 -2.01; Cu -0.24 -1.90 2.01; Cu 1.90 0.24 -2.01; Cu 1.90 0.24 2.01; Cu 1.84 -1.84 -1.07; Cu 1.84 -1.84 1.07"}}, "at a vacancy": {"lone vacancy's formation energy, eV": {"r²SCAN": 1.16, "r²SCAN+rVV10": 1.26, "PBEsol": 1.25, "RPBE": 0.95}, "solution energy, with the making of the vacancy, eV": {"from Ar gas": {"static": {"r²SCAN": 6.02, "r²SCAN+rVV10": 6.03, "PBEsol": 5.88, "RPBE": 5.82}, "with zero-point energies": {"r²SCAN": 6.05, "r²SCAN+rVV10": 6.06, "PBEsol": 5.91, "RPBE": 5.85}}}, "binding energy, eV": {"static": {"r²SCAN": 4.31, "r²SCAN+rVV10": 4.6, "PBEsol": 4.53, "RPBE": 3.6}, "with zero-point energies": {"r²SCAN": 4.31, "r²SCAN+rVV10": 4.6, "PBEsol": 4.53, "RPBE": 3.61}}, "agreement": "r²SCAN, r²SCAN+rVV10, PBEsol and RPBE put the static binding energy from 3.60 to 4.60 eV, a spread of 23% of r²SCAN's value.", "log₁₀ of the vacancies per host atom that would trap half of the guests": {"100 °C": {"r²SCAN": -57.2, "r²SCAN+rVV10": -61.1, "PBEsol": -60.1, "RPBE": -47.7}, "400 °C": {"r²SCAN": -31.3, "r²SCAN+rVV10": -33.4, "PBEsol": -32.9, "RPBE": -26.0}, "800 °C": {"r²SCAN": -19.2, "r²SCAN+rVV10": -20.6, "PBEsol": -20.3, "RPBE": -15.9}}, "log₁₀ of the solubility in this form, with vacancies in equilibrium": {"under Ar": {"100 °C": {"r²SCAN": -88.0, "r²SCAN+rVV10": -88.1, "PBEsol": -86.0, "RPBE": -85.2}, "400 °C": {"r²SCAN": -51.6, "r²SCAN+rVV10": -51.7, "PBEsol": -50.5, "RPBE": -50.0}, "800 °C": {"r²SCAN": -34.7, "r²SCAN+rVV10": -34.7, "PBEsol": -34.0, "RPBE": -33.7}}}, "in r²SCAN": {"form": "The guest is on a site of Cu, 0.0 Å from its centre.", "guest's nearest atoms' distances, Å": {"Cu": [2.68, 2.68, 2.68, 2.68, 2.68, 2.68, 2.68, 2.68, 2.68, 2.68, 2.68, 2.68]}, "guest's Bader charge, e": -0.15, "guest's Bader volume, Å³": 14.5, "quanta of the guest's vibrations, meV": [20, 20, 20], "relaxation volume, Å³": 15.2, "strain energy of the fixed cell, eV": 0.09, "atoms around the guest (x y z from it, Å)": "Cu 1.89 0.00 1.89; Cu 1.89 0.00 -1.89; Cu -1.89 0.00 1.89; Cu -1.89 0.00 -1.89; Cu 0.00 1.89 1.89; Cu 0.00 1.89 -1.89; Cu 1.89 1.89 0.00; Cu -1.89 1.89 0.00; Cu 0.00 -1.89 1.89; Cu 0.00 -1.89 -1.89; Cu 1.89 -1.89 0.00; Cu -1.89 -1.89 0.00"}}}, "notes_on_the_results": {"doubts": ["The fixed cell holds 0.56 eV of strain with the lowest interstitial, and in a larger one its energy would probably be lower by half of that or more."]}, "run_times": ["a perfect crystal, relaxed in r²SCAN in VASP, 3 runs (1 atoms): 43 to 139 s each on 32 vCPUs (AMD EPYC).", "a perfect crystal, relaxed in PBEsol in VASP, 2 runs (1 atoms): 47 to 59 s each on 32 vCPUs (AMD EPYC).", "a perfect crystal, relaxed in RPBE in VASP, 2 runs (1 atoms): 54 to 70 s each on 32 vCPUs (AMD EPYC, Intel Xeon).", "a perfect crystal, relaxed in r²SCAN+rVV10 in VASP, 2 runs (1 atoms): 77 to 83 s each on 32 vCPUs (Intel Xeon).", "a reference gas, relaxed in r²SCAN in VASP, with its vibrations (1 atoms): 55 s on 16 vCPUs (AMD EPYC).", "a reference gas, relaxed in PBEsol in VASP, with its vibrations (1 atoms): 25 s on 16 vCPUs (Intel Xeon).", "a reference gas, relaxed in RPBE in VASP, with its vibrations (1 atoms): 31 s on 16 vCPUs (AMD EPYC).", "a reference gas, relaxed in r²SCAN+rVV10 in VASP, with its vibrations (1 atoms): 80 s on 16 vCPUs (Intel Xeon).", "single points in r²SCAN and r²SCAN+rVV10 in VASP, with Bader charges by critic2, and r²SCAN's levels on the fine mesh, 8 runs (107 to 109 atoms): 1,511 to 5,684 s each on 32 vCPUs (AMD EPYC, Intel Xeon).", "a PBEsol single point in VASP, on the coarse mesh, 8 runs (107 to 109 atoms): 503 to 888 s each on 16 vCPUs (AMD EPYC, Intel Xeon).", "a RPBE single point in VASP, on the coarse mesh, 8 runs (107 to 109 atoms): 669 to 1,044 s each on 16 vCPUs (AMD EPYC, Intel Xeon).", "a search for forms and paths with the learned potential PET-MAD-S 1.6, which only proposes structures (109 atoms): 1,009 s on 8 vCPUs (AMD EPYC).", "a search for forms and paths with the learned potential PET-OMat-S 1.0, which only proposes structures (109 atoms): 413 s on 8 vCPUs (AMD EPYC).", "the choice of the next runs, with any further paths from the learned potential PET-MAD-S 1.6, 7 runs: 3 to 94 s each on 4 vCPUs (AMD EPYC, Intel Xeon).", "a r²SCAN single point in VASP, to screen a proposed structure, 41 runs (109 atoms): 452 to 2,259 s each on 16 vCPUs (AMD EPYC, Intel Xeon).", "a r²SCAN relaxation in VASP, with the guest's force constants, 2 runs (108 to 109 atoms): 2,372 to 2,434 s each on 32 vCPUs (AMD EPYC).", "a r²SCAN search for a saddle in VASP, with the guest's force constants and a descent to its ends, 7 runs (109 atoms): 1,229 to 5,518 s each on 32 vCPUs (AMD EPYC, Intel Xeon).", "a r²SCAN search for a saddle in VASP, from an elastic band, with the guest's force constants and a descent to its ends (109 atoms): 2,883 s on 32 vCPUs (AMD EPYC).", "PBEsol single points in VASP, with and without spin, 3 runs (108 to 109 atoms): 1,534 to 2,364 s each on 16 vCPUs (AMD EPYC).", "a search for single sites' forms with the learned potential PET-MAD-S 1.6, which only proposes structures (107 atoms): 219 s on 4 vCPUs (AMD EPYC).", "a search for single sites' forms with the learned potential PET-OMat-S 1.0, which only proposes structures (107 atoms): 109 s on 4 vCPUs (AMD EPYC).", "a r²SCAN relaxation in VASP (107 atoms): 879 s on 32 vCPUs (AMD EPYC).", "a search for the guest's forms at a vacancy with the learned potential PET-MAD-S 1.6, which only proposes structures (108 atoms): 283 s on 8 vCPUs (AMD EPYC).", "a search for the guest's forms at a vacancy with the learned potential PET-OMat-S 1.0, which only proposes structures (108 atoms): 123 s on 8 vCPUs (AMD EPYC)."]}